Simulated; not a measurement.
{"formula": "Ti3Ni2Si3", "space_group": "Cmcm", "property": "orbital make-up of the electronic states", "method": {"name": "r²SCAN, with Löwdin's projections of the states", "program": "our DFT code", "known_error": "In our tests on 61 crystals, our DFT code and VASP agreed within 0.05 eV on a centre and 1 point on a share nine times in ten, but another choice of orbitals often changes a share by 10 to 60% of itself, and typically moves a centre by 0.1 eV, or by 0.3 for an early metal's d and 0.7 for a metal's p."}, "notes": ["Our DFT code projects the states on free atoms' orbitals, made orthogonal by Löwdin's method, and our own script averages over energy, so counts and shares are approximate.", "A shell's centre is the mean energy of the middle 80% of its filled states, over all its element's atoms, and its marks are the means around their 10% and 90% points. Its count includes its share of the bonds, so a formally empty shell has one too.", "Energies are from the Fermi level, and states are counted down to −12 eV, or −17 for Ti 3d and Si 3p. A shell may have gaps between its marks, so its centre is a mean and needn't be a level. Weight in a distant band can pull a mark far out, and the centre too.", "Densities of states are of both spins, and are converged to about 5%, except beside narrow peaks and in dips. Those at the Fermi level are averaged over about 0.1 eV, so beside a steep edge they take in its tail.", "The rest of the states lies in shells that aren't named, such as most elements' outer s, or in no orbital, as between the atoms. Most metals' empty p shells aren't projected on, so their neighbours' counts and shares take in part of that weight."], "structure": {"cell": {"a": 3.698, "b": 9.543, "c": 12.271}, "sites": [["Ti", "4c", 0, 0.138, 0.25], ["Ti", "8f", 0, 0.4307, 0.1182], ["Ni", "8f", 0, 0.2779, 0.5886], ["Si", "4c", 0, 0.8473, 0.25], ["Si", "8f", 0, 0.1089, 0.0429]], "relaxed_in": "r²SCAN", "starting_structure": "a guess, made by putting other elements into another crystal's structure, and relaxing or resizing it with learned potentials"}, "values": {"filled_shells": {"Ti 3d": {"electrons_per_atom": 3.0, "centre_eV": -1.83, "lower_mark_eV": -5.4, "upper_mark_eV": -0.3}, "Ni 3d": {"electrons_per_atom": 8.9, "centre_eV": -2.7, "lower_mark_eV": -4.2, "upper_mark_eV": -1.2}, "Si 3p": {"electrons_per_atom": 3.2, "centre_eV": -3.77, "lower_mark_eV": -6.8, "upper_mark_eV": -1.3}}, "states_at_the_fermi_level_per_eV_per_atom": 0.54, "mean_states_per_eV_per_atom_in_ranges_from_the_fermi_level": {"−1.5 to 0 eV": 0.69, "−0.3 to 0 eV": 0.6, "0 to 0.3 eV": 0.53, "0 to 1.5 eV": 0.6}, "shares_at_the_fermi_level_percent": {"Ti 3d": 65, "Ni 3d": 19, "Si 3p": 10, "the rest": 6}, "states_at_the_fermi_level_per_eV_per_atom_of_its_element": {"Ti 3d": 0.94, "Ni 3d": 0.41, "Si 3p": 0.14}}, "ground_state": {"method": "r²SCAN", "program": "our DFT code", "energy_above_hull_meV_per_atom": 34, "magnetic_order": "none"}, "notes_on_the_results": {"notes": ["Within 1.5 eV of the Fermi level the density of states, per eV and atom and averaged over about 0.1 eV, is highest (0.96) at −0.45 eV. Within 1.5 eV of the Fermi level it is lowest (0.39) at +0.85 eV."]}, "run_times": {"this_property": ["Our DFT code, r²SCAN single point with density of states (16 atoms, 300 k-points, 2,166-point k-mesh for the density of states): 53 s on 16 vCPUs (AMD EPYC)."]}}